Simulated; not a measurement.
{"subject": "Segregation of Si to the Σ3 (112)[1-10] symmetric tilt boundary of Rh (fcc)", "series": ["Guests at the Σ3 (112)[1-10] symmetric tilt boundary of Rh (fcc), in which the guest changes", "Si at the grain boundaries of Rh (fcc), in which the boundary changes", "Si at the Σ3 (112)[1-10] symmetric tilt boundary of fcc metals, in which the host changes"], "method": "Plane-wave PAW r²SCAN, at a cutoff of 450 eV, with no spin–orbit coupling, zero-point energy or entropy. The periodic cell has 128 sites and one guest for every 0.71 nm² of the boundary, 8.5 Å from its images. Its size is fixed, and its second boundary, whose atoms are held, is 12.6 Å away. The learned potential PET-MAD proposed forms at the boundary from 53 starts. r²SCAN relaxed 6 of those forms, mostly the likeliest to be lowest. The perfect crystal, in a cell of 108 sites, was searched likewise. The starts had the guest both on sites and in holes, and an atom that it replaces goes to the perfect crystal. A guest beside a vacancy wasn't tried, and a large one may lie lower there. Relaxations ran to 0.015 eV/Å, looser than the program's default, on 5 k-points with a Gaussian smearing of 0.25 eV. Each energy is a single point on 33 k-points, at a smearing of 0.15 eV, with a search for lower electronic states, extrapolated to no smearing. In those the program solves a few k-points and interpolates to the rest, which isn't its default, and the search's trials take a coarser mesh. The other cells' meshes are about as dense. The other methods are such single points on r²SCAN's lowest structures, scaled to their own volume of Rh: PBEsol (360 eV, lengths × 0.9943) and RPBE (360 eV, lengths × 1.0142). Neighbours are an element's atoms up to 1.25 times as far as its nearest. A segregation energy is a form's energy less that of the guest's lowest form in the perfect crystal, so a negative one means that the boundary binds it. Whether the guest would dissolve or precipitate isn't tested.", "known_errors": "In our tests on 14 cases in metals, twice the area moved the lowest segregation energy by 0.04 eV on average (6% of the mean size, and at most 0.20 eV), and the change in the work of separation by 0.05 eV on average (5% of the mean size, and at most 0.39 eV). Harder searches on other potentials found a form over 0.05 eV lower, in the bulk or at the boundary, in none of 40 random cases, and on the faces in 1 of 40.", "lab_check": "This sort missed its lab check, of segregation energies in metals. Differences between guests' enthalpies in one metal were off by 0.43 eV, or 139% of their measured size. The median of three of our higher-energy boundaries stood for a polycrystal. Ours is the lowest site's energy at 0 K, while a measurement is made hot, and averages over many sites.", "clean_boundary": {"method": "r²SCAN", "crystal": "fcc", "sigma": 3, "disorientation_deg": 60.0, "energy_J_m2": 0.969, "excess_volume_A": 0.21, "work_of_separation_J_m2": 4.25, "roomiest_hole_radius_A": 2.03, "roomiest_hole_radius_in_the_bulk_A": 1.9, "repeat_in_coincidence_cells": 1, "found_by": "A search of 2,551 trials on interatomic potentials, ranked by the learned PET-MAD, varied the grains' slide, the boundary's number of atoms and its repeat, at the crystal's composition. r²SCAN relaxed the lowest candidates, and this is the lowest of those that ended soundly, or the simplest that ties with it."}, "in_the_perfect_crystal": [{"form": "in place of Rh", "r²SCAN": {"site_without_the_guest": {"neighbours": "12 Rh at a mean 2.69 Å", "Voronoi_volume_A3": 13.7}, "guest_to_neighbours_A": {"Rh": [2.66, 2.66, 2.66, 2.66, 2.66, 2.66, 2.66, 2.66, 2.66, 2.66, 2.66, 2.66]}, "guest_Voronoi_volume_A3": 13.3, "largest_move_of_the_host_A": 0.03, "guest_Bader_charge_e": 0.66}}], "at_the_boundary": [{"form": "in place of Rh, 1.4 Å from the plane", "such_places_per_nm2": 11.31, "r²SCAN": {"site_without_the_guest": {"neighbours": "11 Rh at a mean 2.65 Å", "Voronoi_volume_A3": 13.8}, "guest_to_neighbours_A": {"Rh": [2.52, 2.52, 2.57, 2.57, 2.58, 2.58, 2.6, 2.62, 2.62, 2.74, 2.75]}, "guest_Voronoi_volume_A3": 13.0, "largest_move_of_the_host_A": 0.11, "guest_Bader_charge_e": 0.73, "segregation_energy_eV": -0.41}}, {"form": "in place of Rh, 0.5 Å from the plane", "such_places_per_nm2": 11.31, "r²SCAN": {"site_without_the_guest": {"neighbours": "10 Rh at a mean 2.65 Å", "Voronoi_volume_A3": 14.6}, "guest_to_neighbours_A": {"Rh": [2.51, 2.51, 2.56, 2.57, 2.58, 2.6, 2.6, 2.71, 2.72, 2.77]}, "guest_Voronoi_volume_A3": 13.9, "largest_move_of_the_host_A": 0.1, "guest_Bader_charge_e": 0.71, "segregation_energy_eV": -0.23}}, {"form": "interstitial, 0.5 Å from the plane", "such_places_per_nm2": 11.31, "r²SCAN": {"nearest_site_of_the_clean_cell_A": 1.97, "guest_to_neighbours_A": {"Rh": [2.22, 2.23, 2.23, 2.35, 2.35, 2.38, 2.39, 2.73]}, "guest_Voronoi_volume_A3": 10.8, "largest_move_of_the_host_A": 0.25, "guest_Bader_charge_e": 1.65, "segregation_energy_eV": -0.04}}, {"form": "in place of Rh, 3.6 Å from the plane", "such_places_per_nm2": 11.31, "r²SCAN": {"site_without_the_guest": {"neighbours": "12 Rh at a mean 2.69 Å", "Voronoi_volume_A3": 13.7}, "guest_to_neighbours_A": {"Rh": [2.6, 2.6, 2.61, 2.61, 2.62, 2.62, 2.62, 2.7, 2.7, 2.7, 2.7, 2.83]}, "guest_Voronoi_volume_A3": 13.2, "largest_move_of_the_host_A": 0.08, "guest_Bader_charge_e": 0.67, "segregation_energy_eV": -0.03}}, {"form": "in place of Rh, 2.8 Å from the plane (the tightest site)", "such_places_per_nm2": 11.31, "r²SCAN": {"site_without_the_guest": {"neighbours": "12 Rh at a mean 2.68 Å", "Voronoi_volume_A3": 13.6}, "guest_to_neighbours_A": {"Rh": [2.58, 2.61, 2.64, 2.64, 2.64, 2.64, 2.67, 2.67, 2.67, 2.67, 2.69, 2.7]}, "guest_Voronoi_volume_A3": 13.2, "largest_move_of_the_host_A": 0.07, "guest_Bader_charge_e": 0.67, "segregation_energy_eV": 0.04}}, {"form": "in place of Rh, 2.0 Å from the plane (the roomiest site)", "such_places_per_nm2": 11.31, "r²SCAN": {"site_without_the_guest": {"neighbours": "11 Rh at a mean 2.70 Å", "Voronoi_volume_A3": 14.8}, "guest_to_neighbours_A": {"Rh": [2.57, 2.64, 2.64, 2.64, 2.64, 2.66, 2.66, 2.67, 2.67, 2.75, 2.77]}, "guest_Voronoi_volume_A3": 14.2, "largest_move_of_the_host_A": 0.12, "guest_Bader_charge_e": 0.59, "segregation_energy_eV": 0.14}}], "lowest_form": {"segregation_energy_eV": {"r²SCAN": -0.41, "PBEsol": -0.43, "RPBE": -0.4}, "agreement": "The methods agree on the sign. In r²SCAN, PBEsol and RPBE the boundary binds the guest. They span 0.03 eV, or 7% of the largest."}, "cohesion": {"method": "The cell is parted at the weakest cut that was found for the clean boundary (others may be as weak) by 13 Å of vacuum, with a dipole correction, and relaxed. The change in the work of separation is the guest's energy on the faces less that in its lowest form at the boundary (Rice and Wang's measure), so a positive one strengthens it and a negative one embrittles it. This is ideal brittle parting, with no plasticity, and it matters only as far as the guest gathers there. r²SCAN relaxed 3 of the potential's forms on the faces.", "lab_check": "This sort passed its lab check, of the sign of a guest's effect on cohesion in metals. Most of those measurements are loose, and the size of the change is unchecked.", "with_the_guest_in_its_lowest_form_on_or_just_under_either_face": {"form": "in place of Rh, 0.2 Å beneath the outermost plane of a face", "r²SCAN": {"site_without_the_guest": {"neighbours": "7 Rh at a mean 2.64 Å"}, "guest_to_neighbours_A": {"Rh": [2.43, 2.43, 2.52, 2.52, 2.53, 2.67, 2.67]}, "largest_move_of_the_host_A": 0.09, "guest_Bader_charge_e": 0.54, "change_in_work_function_eV": -0.02, "segregation_energy_eV": -0.85}, "change_in_work_of_separation_eV_per_guest": {"r²SCAN": -0.44, "PBEsol": -0.47, "RPBE": -0.33}, "at_this_coverage": {"r²SCAN": {"J_m2": -0.1, "percent_of_the_clean_work": -2.3}}, "agreement": "The methods agree on the sign. In r²SCAN, PBEsol and RPBE it lowers the work of separation of the boundary. They span 0.14 eV, or 30% of the largest."}, "with_the_guest_left_where_that_cut_finds_it": {"form": "in place of Rh, 0.9 Å beneath the outermost plane of a face, though open to the vacuum", "r²SCAN": {"site_without_the_guest": {"neighbours": "9 Rh at a mean 2.66 Å"}, "guest_to_neighbours_A": {"Rh": [2.51, 2.51, 2.51, 2.52, 2.56, 2.56, 2.61, 2.72, 2.73]}, "largest_move_of_the_host_A": 0.18, "guest_Bader_charge_e": 0.69, "change_in_work_function_eV": -0.05, "segregation_energy_eV": -0.75}, "change_in_work_of_separation_eV_per_guest": {"r²SCAN": -0.33, "PBEsol": -0.33, "RPBE": -0.27}, "at_this_coverage": {"r²SCAN": {"J_m2": -0.07, "percent_of_the_clean_work": -1.8}}, "agreement": "The methods agree on the sign. In r²SCAN, PBEsol and RPBE it lowers the work of this parting, which isn't the easiest. They span 0.06 eV, or 18% of the largest."}}, "structure": {"about": "The lowest form at the boundary, relaxed in r²SCAN, in Å, from the guest outwards. The boundary is normal to z.", "cell": [[5.375, 6.583, 0.0], [-5.375, 6.583, 0.0], [0.0, 0.0, 25.238]], "atoms": "Si 0.00 0.00 0.00; Rh 1.30 1.05 1.88; Rh -1.31 1.05 1.88; Rh 1.33 0.01 -2.19; Rh -1.34 0.00 -2.19; Rh 1.33 -2.04 0.85; Rh -1.34 -2.04 0.85; Rh 0.00 -2.18 -1.42; Rh 1.33 2.19 -0.56; Rh -1.33 2.19 -0.56; Rh 2.74 -0.02 0.03; Rh -2.74 -0.02 0.03; Rh 0.00 2.18 -2.94; Rh 2.69 -2.20 -1.42; Rh -2.69 -2.20 -1.42; Rh 1.34 -1.14 3.41; Rh -1.35 -1.14 3.41; Rh 0.00 3.21 2.71; Rh 0.00 -3.33 2.69; Rh 0.00 1.04 4.19; Rh -2.69 2.19 -2.92; Rh 2.69 2.19 -2.92; Rh 0.00 -0.02 -4.54; Rh 1.34 -2.20 -3.75; Rh -1.34 -2.20 -3.75; Rh 1.34 -4.34 -0.55; Rh -1.34 -4.34 -0.54; Rh 0.00 4.37 -1.41; Rh 4.02 1.12 1.93; Rh -4.02 1.12 1.93; Rh 4.03 0.01 -2.26; Rh -4.04 0.00 -2.26; Rh 1.33 4.44 0.87; Rh -1.34 4.44 0.87; Rh 2.69 3.24 2.71; Rh -2.70 3.24 2.71; Rh 2.68 1.05 4.20; Rh -2.69 1.05 4.20; Rh 0.00 -4.39 -2.93; Rh -2.69 -0.02 -4.56; Rh 2.69 -0.02 -4.56; Rh 4.03 -1.12 3.36; Rh -4.04 -1.12 3.36; Rh 0.00 -1.14 5.74; Rh 1.34 2.18 -5.26; Rh -1.35 2.18 -5.26; Rh 1.35 4.38 -3.75; Rh -1.35 4.38 -3.75; Rh 1.34 3.25 5.01; Rh -1.35 3.25 5.01; Rh 1.34 -3.33 5.02; Rh -1.34 -3.33 5.02; Rh 2.69 -1.14 5.73; Rh -2.69 -1.14 5.73; Rh 0.00 -2.21 -6.06; Rh 0.00 6.58 0.04; Rh 1.34 1.05 6.54; Rh -1.34 1.05 6.54; Rh 0.00 -5.53 4.20; Rh 1.34 -4.40 -5.26; Rh -1.35 -4.40 -5.26; Rh -2.69 -2.21 -6.07; Rh 2.69 -2.21 -6.07; Rh 1.34 -0.02 -6.89; Rh -1.34 -0.02 -6.89; Rh 0.00 4.37 -6.07; Rh 4.03 1.05 6.53; Rh -4.03 1.05 6.53; Rh 0.00 2.16 -7.58; Rh 0.00 5.44 5.72; Rh 4.03 -0.02 -6.88; Rh -4.03 -0.02 -6.88; Rh 0.00 6.57 -4.56; Rh 0.00 3.25 7.33; Rh 0.00 -3.34 7.34; Rh -1.35 -1.13 8.06; Rh 1.34 -1.13 8.06; Rh -2.69 2.16 -7.58; Rh 2.69 2.17 -7.58; Rh 2.69 3.25 7.34; Rh -2.69 3.25 7.34; Rh 0.00 -4.42 -7.58; Rh -1.34 -2.21 -8.40; Rh 1.34 -2.21 -8.41; Rh 0.00 1.06 8.86; Rh 4.03 -1.13 8.06; Rh -4.03 -1.13 8.06; Rh 0.00 -0.05 -9.25; Rh 2.69 1.06 8.86; Rh -2.69 1.06 8.86; Rh -1.34 4.37 -8.41; Rh 1.34 4.37 -8.41; Rh -2.69 -0.05 -9.25; Rh 2.69 -0.05 -9.25; Rh -1.34 2.17 -9.88; Rh 1.34 2.17 -9.88; Rh -1.34 3.25 9.67; Rh 1.34 3.25 9.67; Rh 1.34 -3.33 9.67; Rh -1.34 -3.33 9.67; Rh 0.00 -1.14 10.37; Rh 0.00 -5.52 8.85; Rh -2.69 -1.14 10.37; Rh 2.69 -1.14 10.37; Rh -1.34 -4.41 -9.88; Rh 1.34 -4.41 -9.88; Rh 0.00 -2.28 -10.69; Rh -2.69 -2.28 -10.69; Rh 2.69 -2.28 -10.69; Rh 0.00 6.53 -9.25; Rh -1.34 1.07 11.20; Rh 1.34 1.07 11.20; Rh 0.00 4.30 -10.69; Rh 0.00 5.44 10.37; Rh 0.00 1.01 -11.76; Rh -4.03 1.07 11.20; Rh 4.03 1.07 11.20; Rh -2.69 1.01 -11.76; Rh 2.69 1.01 -11.76; Rh 0.00 3.24 12.04; Rh 0.00 -3.34 12.04; Rh -1.34 -1.12 -12.57; Rh 1.34 -1.12 -12.57; Rh -2.69 3.24 12.04; Rh 2.69 3.24 12.04; Rh 0.00 -5.57 -11.76; Rh -4.03 -1.12 -12.57; Rh 4.03 -1.12 -12.57"}, "run_times": ["relaxations with the learned potential PET-MAD, which propose the guest's sites, 3 runs (108 to 128 atoms): 119 to 388 s each on 16 vCPUs (AMD EPYC).", "r²SCAN relaxation, 11 runs (108 to 129 atoms): 100 to 387 s each on 8 vCPUs (AMD EPYC, Intel Xeon).", "r²SCAN single point, with a search for lower electronic states, in the DFT code, 6 runs (108 to 129 atoms): 33 to 165 s each on one H200.", "PBEsol stresses of the perfect crystal, for its lattice, in the DFT code (1 atoms): 6 s on 16 vCPUs (AMD EPYC).", "PBEsol single point, with a search for lower electronic states, in the DFT code, 2 runs (108 atoms): 144 to 191 s each on 8 vCPUs (AMD EPYC).", "RPBE stresses of the perfect crystal, for its lattice, in the DFT code (1 atoms): 5 s on 16 vCPUs (AMD EPYC).", "RPBE single point, with a search for lower electronic states, in the DFT code, 2 runs (108 atoms): 247 to 358 s each on 8 vCPUs (AMD EPYC).", "r²SCAN single point, with a search for lower electronic states, in the DFT code, 7 runs (128 to 129 atoms): 641 to 1,010 s each on 16 vCPUs (AMD EPYC, Intel Xeon).", "PBEsol single point, with a search for lower electronic states, in the DFT code, 4 runs (128 atoms): 20 to 31 s each on one H200.", "RPBE single point, with a search for lower electronic states, in the DFT code, 4 runs (128 atoms): 21 to 34 s each on one H200.", "r²SCAN relaxation, 4 runs (128 to 129 atoms): 282 to 439 s each on 16 vCPUs (AMD EPYC).", "r²SCAN relaxation (128 atoms): 17 s on one H200.", "PBEsol single point, with a search for lower electronic states, in the DFT code (128 atoms): 897 s on 16 vCPUs (AMD EPYC).", "RPBE single point, with a search for lower electronic states, in the DFT code (128 atoms): 710 s on 16 vCPUs (Intel Xeon)."]}